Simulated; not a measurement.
{"series": "Core-level shifts of the host's atoms around a guest on a site of N next to P on a site of N in wurtzite GaN", "what_changes": "the guest and the charge, and with them at times the shape or the kind of site", "about": "These values are gathered from the members' own records, and the series may have further members that aren't given here. A pair of members is compared in the methods that have both. The methods disagree on it if two put it in opposite orders, each by more than any stated margin, and it's otherwise too close to tell if one is within that margin. Signs are counted likewise. A percentage is null where the mean size is within the margin. Agreement between methods doesn't show that they're right.", "quantities": [{"quantity": "the Ga 2p shift of the defect's own Ga, or else of the one whose bonds it changes most, or if our count of bonds finds none, of the one within 5.5 Å that has the largest initial-state shift, against its own site in the perfect crystal (or, if it's on none, the mean of the sites), in eV", "methods_and_checks": ["Each is a ΔSCF shift in VASP, with a whole core hole, on r²SCAN's structure in a cell of 156 sites, and is positive for a higher binding energy. A small v is a vacancy. This method missed its lab check: r²SCAN's shifts of hosts' atoms were a mean 56% off those measured for the same bonds at surfaces, at interfaces and in films, mostly too large at charged defects and too small at neutral ones, and its shifts of guests were 89% off. That of Si–H in silicon had the wrong sign, and no metal's line was checked."], "members": [{"member": "As_N–P_N(+2)", "note": "The Ga is on or near a site of its own, 2.3 Å from the nearest part of the defect, and has 2 N at 1.85 Å, 1 P at 2.26 Å, 1 As at 2.33 Å and 1 Ga at 2.70 Å.", "r²SCAN": 1.29, "HSE06": 1.37, "PBEsol": 1.23}, {"member": "As_N–P_N(0)", "note": "The Ga is on or near a site of its own, 2.2 Å from the nearest part of the defect, and has 2 N at 1.91 Å, 1 P at 2.20 Å and 1 As at 2.25 Å.", "r²SCAN": -0.31, "HSE06": -0.33, "PBEsol": -0.28}, {"member": "F_N–P_N(+2)", "note": "The Ga is on or near a site of its own, 2.2 Å from the nearest part of the defect, and has 2 N at 1.87 Å, 1 P at 2.18 Å and 1 F at 2.24 Å.", "r²SCAN": 1.44, "HSE06": 1.49, "PBEsol": 1.35}, {"member": "F_N–P_N(0)", "note": "The Ga is on or near a site of its own, 2.3 Å from the nearest part of the defect, and has 2 N at 1.98 to 1.99 Å, 1 P at 2.28 Å, 1 Ga at 2.51 Å and 1 F at 2.56 Å. Another Ga's initial-state shift in r²SCAN is the other way, +0.59 eV against this one's -0.15.", "r²SCAN": -0.65, "HSE06": -0.67, "PBEsol": -0.59}, {"member": "O_N–P_N(+1)", "note": "The Ga is on or near a site of its own, 2.0 Å from the nearest part of the defect, and has 2 N at 1.91 Å, 1 O at 2.02 Å and 1 P at 2.20 Å.", "r²SCAN": 0.77, "HSE06": 0.79, "PBEsol": 0.72}, {"member": "P_N–P_N(+2)", "note": "The Ga is on or near a site of its own, 2.3 Å from the nearest part of the defect, and has 2 N at 1.85 Å, 2 P at 2.26 Å and 1 Ga at 2.71 Å.", "r²SCAN": 1.3, "HSE06": 1.38, "PBEsol": 1.24}, {"member": "P_N–P_N(0)", "note": "The Ga is on or near a site of its own, 2.2 Å from the nearest part of the defect, and has 2 N at 1.91 to 1.92 Å and 2 P at 2.20 Å.", "r²SCAN": -0.3, "HSE06": -0.32, "PBEsol": -0.28}], "agreement": {"margin": 0.1, "all methods": {"on_each_member's_sign": {"agree": 7, "disagree": 0}, "on_each_pair's_order": {"agree": 19, "disagree": 0, "too_close_to_tell": 2}}, "HSE06 against r²SCAN": {"on_each_member's_sign": {"agree": 7, "disagree": 0}, "on_each_pair's_order": {"agree": 19, "disagree": 0, "too_close_to_tell": 2}, "mean_difference": 0.0243, "mean_absolute_difference_as_percent_of_the_mean_size": 4.8, "mean_absolute_difference_in_changes_between_members_as_percent_of_their_mean_size": 5.1}, "PBEsol against r²SCAN": {"on_each_member's_sign": {"agree": 7, "disagree": 0}, "on_each_pair's_order": {"agree": 19, "disagree": 0, "too_close_to_tell": 2}, "mean_difference": -0.0214, "mean_absolute_difference_as_percent_of_the_mean_size": 6.1, "mean_absolute_difference_in_changes_between_members_as_percent_of_their_mean_size": 6.4}}}, {"quantity": "the N 1s shift of any N that is bonded to H, or else of the defect's own N, or else of the one whose bonds it changes most, or if our count of bonds finds none, of the one within 5.5 Å that has the largest initial-state shift, against its own site in the perfect crystal (or, if it's on none, the mean of the sites), in eV", "methods_and_checks": ["Each is a ΔSCF shift in VASP, with a whole core hole, on r²SCAN's structure in a cell of 156 sites, and is positive for a higher binding energy. A small v is a vacancy. This method missed its lab check: r²SCAN's shifts of hosts' atoms were a mean 56% off those measured for the same bonds at surfaces, at interfaces and in films, mostly too large at charged defects and too small at neutral ones, and its shifts of guests were 89% off. That of Si–H in silicon had the wrong sign, and no metal's line was checked."], "members": [{"member": "P_N–P_N(+2)", "note": "The N is on or near a site of its own, 3.6 Å from the nearest part of the defect, and has 4 Ga at 1.91 to 1.99 Å. It was chosen for its initial-state shift.", "r²SCAN": 0.82, "HSE06": 0.85, "PBEsol": 0.8}, {"member": "P_N–P_N(0)", "note": "The N is on or near a site of its own, 3.3 Å from the nearest part of the defect, and has 4 Ga at 1.92 to 1.95 Å. It was chosen for its initial-state shift.", "r²SCAN": -0.09, "HSE06": -0.09, "PBEsol": -0.09}], "agreement": {"margin": 0.1, "all methods": {"on_each_member's_sign": {"agree": 1, "disagree": 0, "too_close_to_tell": 1}, "on_each_pair's_order": {"agree": 1, "disagree": 0}}, "HSE06 against r²SCAN": {"on_each_member's_sign": {"agree": 1, "disagree": 0, "too_close_to_tell": 1}, "on_each_pair's_order": {"agree": 1, "disagree": 0}, "mean_difference": 0.015, "mean_absolute_difference_as_percent_of_the_mean_size": 3.3, "mean_absolute_difference_in_changes_between_members_as_percent_of_their_mean_size": 3.3}, "PBEsol against r²SCAN": {"on_each_member's_sign": {"agree": 1, "disagree": 0, "too_close_to_tell": 1}, "on_each_pair's_order": {"agree": 1, "disagree": 0}, "mean_difference": -0.01, "mean_absolute_difference_as_percent_of_the_mean_size": 2.2, "mean_absolute_difference_in_changes_between_members_as_percent_of_their_mean_size": 2.2}}}]}